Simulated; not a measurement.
{"what": "One Ar atom of 35 eV hits a rearranged form of amorphous SiO₂ with F, along the normal, as an ion from a plasma would", "aimed_at": "a point 0.1 Å from the middle of the widest gap between the top atoms", "series": "Other records change one of the energy, the projectile, the angle, the aim and the surface.", "method": "Born–Oppenheimer dynamics on r²SCAN forces from plane-wave PAW DFT in VASP, at a cutoff of 400 eV, with the PAW files O_GW_new, Si_GW, H_GW, F_GW_new and Ar_GW, the Γ point, Gaussian smearing of 0.08 eV and no dipole correction. Our script moved the atoms by velocity Verlet, with a varying time step. The slab was relaxed in r²SCAN, to forces of 0.12 eV/Å, and starts at rest, with no thermal or zero-point motion. The Ar arrives as a neutral atom with 35 eV far from the surface, and stands for an ion that has been neutralised on its way in. The atoms at the slab's back are on weak springs, with friction and a mass of at least 16 daltons, so that they take up the shock as a deep solid would. Atoms over 6.8 Å to the side of the first contact have a weaker friction, which takes up what would have spread sideways, unless the projectile has touched them or they're off their sites. Spin-polarised states are tried as atoms come loose. They're also tried every 70 steps while a bond is broken. If a trial's state is lower, and the atom or group that gains the moment is loose, that gets the difference back as motion, having been pulled back by too high a state. Otherwise the difference is lost. Whatever comes clear of the slab is taken out of the cell, and its energy is corrected for the rest of its way by calculating it and the slab apart. The run ends 60 fs after the last atom had 1 eV or was on its way out, or at a limit of time or steps. It goes on for up to 510 fs after the hardest collision while a halogen, or a projectile heavier than He, is driven in and most of the energy is potential, since it may then rebound. If a bond has changed, an atom other than H is over 2 Å from its place, or the slab has gained or lost an atom, it's then relaxed with its back held, which is a sudden quench.", "surface": "The slab was cut from a glass that the learned potential PET-MAD-S 1.6 quenched from the melt, and that r²SCAN+rVV10 relaxed to zero stress. Its lower part is held, and the cut bonds there are capped with H or OH. That potential chose which silanols to condense, and annealed the top, and r²SCAN+rVV10 then chose among several forms. F took the place of every silanol's OH, and one Si bears two. This is one patch of 1.5 nm² of one glass, whose sites differ from each other and from other patches'. It has strained small rings, and hollows about 5 Å deep. Its highest filled level lies at its back. All that, and any count in its name, describes the surface as it was first made. A further search with nothing added, on learned potentials and then in DFT, found a rearranged form, which is the start here. Its energy against the first, in eV a cell, is -1.61 in r²SCAN+rVV10, -1.81 in RPBE and -1.60 in rev-vdW-DF2. Back bonds broken: 3 Si–O. New ones: 3 Si–O. A real surface needn't have this form. For this impact it was repeated sideways, to 2 times the area. The cell is Si₅₈O₁₀₈F₁₂H₁₂, over 290 Å², and 10.7 Å thick. Here only 38 atoms count as its back, and the rest are free.", "known_errors": "This is one trajectory, and no yield or mean. The first collision changes smoothly with the aim and the energy, but what leaves and what damage stays can change wholly with a shift of a few tenths of an Å, as a real surface's vibrations would bring. The surface is undamaged, where one under a plasma is soon disordered. The electrons stay in their ground state, so an ion's neutralisation energy and any heating of the electrons are left out. Along the part of its path that lies no more than 1 Å outside the slab, Lindhard and Scharff's formula puts the projectile's loss to them at 2.6 eV (7% of its energy), which is only a rough guide for so slow an atom, and ignores the slab's gap, which should lessen it. The usual cells' sizes and frictions were tested with the learned potential NEP89 and a ZBL repulsion, on 780 impacts of Ar at 25 to 75 eV on 13 surfaces, against cells of about 800 to 1,500 atoms, which for the amorphous ones were wider but no deeper. The projectile's fate was the same in 97%, and the energy that it kept differed by a mean 0.4% of the impact's. Where either cell lost an atom off its top, both lost as many in about 70%. The counts of broken bonds differed by 28% of their mean. This sort of impact hasn't been checked against measurements.", "doubts": ["Some of these results are doubtful; see the notes after them."], "depths": "Depths count down from the host's top, which is the highest atom of its own elements in the slab at rest, outside any loose molecule, and are negative above that. Bonds are judged by distance.", "first_atoms_near_the_line_of_flight_in_r²SCAN": [{"atom": "F", "depth_Å": 0.51, "off_the_line_by_Å": 1.84, "bonded_to": "1 Si", "its_shortest_bond_Å": 1.58, "Bader_charge_e": -0.83}, {"atom": "O", "depth_Å": 1.22, "off_the_line_by_Å": 1.56, "bonded_to": "2 Si", "its_shortest_bond_Å": 1.61, "Bader_charge_e": -1.6}, {"atom": "Si", "depth_Å": 1.35, "off_the_line_by_Å": 1.93, "bonded_to": "3 O and 1 F", "its_shortest_bond_Å": 1.58, "Bader_charge_e": 3.24}, {"atom": "O", "depth_Å": 3.6, "off_the_line_by_Å": 1.29, "bonded_to": "2 Si", "its_shortest_bond_Å": 1.62, "Bader_charge_e": -1.62}], "outcome_in_r²SCAN": "The Ar is reflected, and keeps 1.53 eV (4.4% of its energy). Nothing else leaves within 489 fs. No bond is left broken or new.", "the_trajectory_in_r²SCAN": {"fs": 489, "steps": 214, "the_projectile's_greatest_depth_Å": 4.04, "its_closest_approaches_Å": {"F": 2.01, "O": 1.63, "Si": 1.83}, "what_came_clear": [{"what": "Ar", "through": "the top", "clear_after_fs": 413, "kinetic_energy_far_away_eV": 1.53, "degrees_from_the_normal": 30, "turned_by_degrees": 150, "cost_of_the_rest_of_its_way_when_taken_out_eV": 0.02}], "greatest_kinetic_energy_of_one_of_the_slab's_atoms_eV": {"O": {"in_the_trajectory": 8.71, "from_a_head-on_collision_of_two_free_atoms": 28.59}, "Si": {"in_the_trajectory": 2.67, "from_a_head-on_collision_of_two_free_atoms": 33.94}, "F": {"in_the_trajectory": 1.36, "from_a_head-on_collision_of_two_free_atoms": 30.58}}, "where_the_energy_is_at_the_end_eV": {"the_motion_of_all_that_left": 1.53, "the_motion_of_all_that_stayed": 8.52, "potential_energy": 8.59, "taken_up_by_friction": 17.8, "lost_by_the_total's_error": -1.44}, "some_steps": {"columns": ["fs", "the projectile's depth, Å", "its kinetic energy, eV", "its nearest atom, Å", "the slab's kinetic energy, eV", "the potential energy, eV"], "rows": [[1.0, -2.16, 35.02, "F 3.25", 0.0, -0.02], [6.0, -1.51, 34.92, "F 2.74", 0.0, 0.08], [11.0, -0.87, 34.16, "F 2.31", 0.01, 0.82], [16.1, -0.22, 31.4, "F 2.04", 0.23, 3.37], [21.6, 0.42, 27.39, "O 1.91", 1.78, 5.84], [27.3, 1.05, 26.48, "O 2.09", 4.35, 4.15], [33.0, 1.66, 26.45, "O 2.36", 4.57, 3.96], [38.9, 2.25, 23.62, "O 2.05", 3.49, 7.89], [48.6, 3.02, 9.16, "O 1.63", 8.85, 17.02], [76.9, 3.73, 1.32, "O 2.34", 13.63, 20.07], [207.7, 2.81, 1.28, "O 2.52", 11.04, 17.91], [318.2, 0.53, 1.43, "O 2.48", 9.91, 14.34], [411.3, -1.62, 1.55, "F 3.66", 10.49, 10.2], [452.8, null, null, null, 9.51, 9.44]]}}, "the_hardest_collision": {"about": "The step with the greatest force on the projectile, before anything had left. Its potential energy counts from the slab at rest and the projectile far away, and is a single point in each method on r²SCAN's structures.", "fs": 48.6, "depth_Å": 3.02, "nearest_atom": "O", "distance_Å": 1.63, "r²SCAN_force_eV_per_Å": 26.0, "the_projectile's_kinetic_energy_eV": 9.16, "potential_energy_eV": {"r²SCAN": 17.03, "r²SCAN+rVV10": 16.78, "PBEsol": 15.96, "RPBE": 17.3}, "the_methods'_spread": "1.34 eV, which is 4% of the impact's energy", "potential_energy_in_tests_eV": {"r²SCAN with more k-points": 17.03}}, "starting_structure": {"about": "36 atoms at and beneath the first contact, relaxed in r²SCAN. All places are in Cartesian Å, with x and y from the aim, and z from the host's top. The line of flight crosses x = y = 0 at z = -0.43.", "cell": [[11.864, 12.041, 0.0], [-12.232, 12.041, 0.0], [0.0, 0.0, 24.7]], "r²SCAN_gap_on_these_k-points_eV": 6.52, "atoms": ["F -3.47 -3.41 0.84", "F 4.38 -0.66 0.21", "F 0.69 4.68 0.00", "Si -4.07 -2.71 -0.43", "F -0.52 -1.76 -0.51", "O -3.09 -1.49 -0.82", "O 2.31 3.04 -1.17", "O -1.46 0.58 -1.22", "O 4.26 -2.74 -1.27", "Si 0.91 3.88 -1.33", "Si -1.64 -1.02 -1.35", "Si 3.90 2.93 -1.49", "O -0.38 2.92 -1.55", "O 4.41 1.49 -2.00", "Si -1.22 1.77 -2.29", "O 0.96 4.95 -2.56", "O -2.67 2.32 -2.78", "O -1.50 -1.39 -2.91", "O 2.97 -4.13 -3.13", "O 0.83 -2.51 -3.39", "O -0.38 1.24 -3.60", "Si -3.98 2.33 -3.73", "O 2.16 0.36 -3.85", "O 1.62 2.88 -3.90", "Si -0.59 -2.09 -4.04", "Si 1.39 4.47 -4.05", "Si 2.20 -3.07 -4.07", "O 4.83 0.20 -4.27", "O 3.32 -1.94 -4.32", "Si 1.05 1.44 -4.33", "O -1.47 -3.37 -4.56", "Si 3.37 -0.37 -4.67", "O -3.58 1.78 -5.20", "O -0.40 -1.09 -5.33", "O 0.97 1.39 -5.97", "Si -1.46 -0.90 -6.58"]}, "notes_on_the_results": {"doubts": ["The total energy rose by up to 1.47 eV (4% of the impact's energy)."]}, "run_times": ["r²SCAN relaxation in VASP, 2 runs (190 atoms): 3,731 to 4,796 s each on 32 vCPUs (AMD EPYC, Intel Xeon).", "single points of a free atom or molecule in VASP, in several spin states (r²SCAN) (1 atoms): 32 s on 16 vCPUs (AMD EPYC).", "a leg of a r²SCAN trajectory in VASP, 5 runs (191 atoms): 6,735 to 7,556 s each on 32 vCPUs (AMD EPYC, Intel Xeon).", "single points in VASP (r²SCAN, r²SCAN+rVV10, PBEsol, RPBE), 2 runs (190 to 191 atoms): 556 to 1,447 s each on 32 vCPUs (AMD EPYC).", "single points of a free atom or molecule in VASP, in several spin states (r²SCAN, r²SCAN+rVV10, PBEsol, RPBE) (1 atoms): 54 s on 16 vCPUs (AMD EPYC).", "r²SCAN single point in VASP, with Bader's charges by critic2 (190 atoms): 680 s on 32 vCPUs (AMD EPYC).", "single point in VASP (r²SCAN), 2 runs (190 to 191 atoms): 888 to 1,681 s each on 32 vCPUs (AMD EPYC)."]}